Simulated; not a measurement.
{"material": "Pm-3m Ca₃BiN(110) on P2₁2₁2₁ Ag₂GeO₃(001)", "family": "junctions of semiconductors and insulators", "design": {"substrate": "Ag2GeO3", "film": "Ca3BiN", "fit": 1}, "method": "One abrupt interface between two stoichiometric slabs in vacuum, at 0 K, with the film strained to the substrate. Indices are on the axes of each space group's standard setting. Each crystal was relaxed beforehand in r²SCAN+rVV10 in VASP. The learned potential PET-MAD ranked its faces and endings, and with D3 chose the arrangement, and but for magnetic metals and some other magnets set the film's thinning and inner displacements and each slab's far face, which DFT holds as they are. r²SCAN+rVV10 in our DFT code (PAW, 480 eV, dipole correction) relaxed up to 6 Å on each side of the interface, and the same atoms of each slab alone, for up to three pairs of endings. The values are those of the pair with the highest work of separation less the cost of its two cuts, which is the potential's less what the bare slabs gain in DFT. Band edges are those of the unstrained bulk crystals in HSE06, plus any spin–orbit shift, lined up by the atoms' potentials in each slab's middle, and followed to the interface along any field there. The spin–orbit shifts of Ca₃BiN are HSE06's own, on that build. They're how far the whole zone's edges move, against the mean potential, when the coupling is turned on. The spin–orbit shifts of Ag₂GeO₃ are from r²SCAN in VASP.", "check_against_measurements": {"summary": "The valence offsets were compared with published measurements on 103 pairs, whatever face was measured, and the conduction offsets on 40, many of them derived from measured gaps. They were 0.91 and 0.93 eV off (root mean square). Half of the valence offsets were within 0.38 eV, but 19 missed by over 1 eV, and the worst by 3.9 eV. Sorted afterwards, those with a face that is said to be made neutral by a partly filled plane, or with a warning of a field, did no better than predicting no change, and those with a gap of over 6 eV were about 1.2 eV off. The work and the dipole are unchecked. About a fifth of the library was added after this comparison: most of its magnets, ordered alloys and semimetals, every crystal of over 24 atoms, and those with Pr, Nd or a noble gas.", "properties": {"valence offset": {"bar": "missed, with a mean error in a change of 0.92 eV, against a bar of 0.35 and 1.76 for predicting no change", "least_change_taken_as_resolved": "0.95 eV"}, "conduction offset": {"bar": "missed, with a mean error in a change of 0.70 eV, against a bar of 0.35 and 1.42 for predicting no change", "least_change_taken_as_resolved": "0.95 eV"}}}, "warnings": ["Nothing tests how far the two crystals would react in time, or whether this interface could be grown. Other faces, endings or oxygen contents can give very different values."], "caution": "Some of these results are doubtful; see the notes after them.", "substrate": {"formula": "Ag2GeO3", "space_group": "P2_12_12_1", "lattice_lengths_A": [4.652, 6.931, 10.489], "face": "(001)", "cells_in_the_ending": 1, "outer_planes_before_relaxing": "AgO, Ag at 1.1 Å, GeO₂ at 1.8 Å, GeO₂ at 2.9 Å", "on_the_relaxed_bare_face": "each element's outermost atom lies at a depth of 0.0 Å for O, 0.6 Å for Ag and 1.5 Å for Ge", "hse06_gap_eV": 1.24, "r2scan_rvv10_gap_without_spin_orbit_coupling_eV": 0.4, "spin_orbit_coupling_included": true, "bare_ionisation_energy_eV": 7.03, "bare_electron_affinity_eV": 5.79}, "film": {"formula": "Ca3BiN", "space_group": "Pm-3m", "lattice_lengths_A": [4.877, 4.877, 4.877], "face": "(110)", "cells_in_the_ending": 1, "outer_planes_before_relaxing": "Ca, CaBiN at 1.7 Å (the cut goes through a plane of Ca₂, and leaves it partly filled, with Ca)", "on_the_relaxed_bare_face": "each element's outermost atom lies at a depth of 0.0 Å for Ca, 1.3 Å for N and 1.4 Å for Bi", "note": "The lattice lengths are the unstrained crystal's, and the bare levels the strained film's.", "hse06_gap_eV": 0.6, "r2scan_rvv10_gap_without_spin_orbit_coupling_eV": 0.7, "spin_orbit_coupling_included": true, "bare_ionisation_energy_eV": 1.58, "bare_electron_affinity_eV": 0.98}, "fit": "1 cell of Ca₃BiN(110) on 1 of Ag₂GeO₃(001), with [001] along [100], in 32.2 Å² and 95 atoms; the film is strained by +0.5% and −4.6% in the plane and +1.1% along its normal", "values": {"valence_offset_eV": null, "conduction_offset_eV": null, "work_of_separation_J_per_m2": 3.12, "shortest_distance_across_A": 2.23, "interface_dipole_eV": null, "alignment": null}, "standard_errors": {"valence_offset_eV": null, "conduction_offset_eV": null, "interface_dipole_eV": null}, "definitions": {"valence_offset_eV": "The film's valence edge less the substrate's.", "conduction_offset_eV": "The film's conduction edge less the substrate's.", "work_of_separation_J_per_m2": "The energy to part the interface into two relaxed slabs, with the film still strained.", "shortest_distance_across_A": "The shortest distance between an atom of the substrate and one of the film.", "interface_dipole_eV": "How far joining raises the film's levels against the substrate's, from where a common vacuum level puts them.", "standard_errors": "Rough allowances for tied endings, a field in a slab, charge in r²SCAN's bands or a semimetal's gap on the k-mesh. They aren't statistical, and leave out the method's own error."}, "search": ["the learned potential PET-MAD, with D3's dispersion, relaxed 32 placings, and has a work of separation of 3.09 J/m² for this one", "Ag₂GeO₃ ends, before relaxing and in one cell of its face, in AgO, Ag at 1.1 Å, GeO₂ at 1.8 Å, GeO₂ at 2.9 Å", "Ca₃BiN ends, before relaxing and in one cell of its face, in Ca, CaBiN at 1.7 Å (the cut goes through a plane of Ca₂, and leaves it partly filled, with Ca)"], "other_endings": [], "bonding": "shortest distance across 2.23 Å (Ca–O, the film's atom first); contacts within 1.17 times their covalent radii and 0.7 Å of both atoms' shortest: Ca–O 9.3 per nm² at 2.23–2.39 Å, N–Ag 3.1 per nm² at 2.39 Å, Bi–Ag 9.3 per nm² at 2.77–3.03 Å, Ca–Ge 3.1 per nm² at 2.97 Å, Ca–Ag 3.1 per nm² at 2.98 Å", "structure": {"cell_A": [[4.652, 0.0, 0.0], [0.0, 6.931, 0.0], [0.0, 0.0, 64.0]], "symbols": "Ag O Ag Ge O O O O Ge Ag O Ag Ag O Ag Ge O O O O Ge Ag O Ag Ag O Ag Ge O O O O Ge Ag O Ag Ag O Ag Ge O O O O Ge Ag O Ag Ag O Ag Ge O O O O Ge Ag O Ag Ca Ca Bi N Ca Ca Ca Bi N Ca Ca Ca Bi N Ca Ca Ca Bi N Ca Ca Ca Bi N Ca Ca Ca Bi N Ca Ca Ca Bi N Ca", "substrate_atoms": 60, "positions_from_the_learned_potential_A": [[2.29, 1.2, 7.71], [1.12, 6.43, 7.07], [4.61, 2.59, 8.47], [0.32, 6.1, 8.52], [3.81, 4.72, 8.57], [4.15, 0.56, 9.18], [2.0, 2.81, 9.47], [1.41, 5.65, 9.91], [2.62, 4.37, 9.87], [2.79, 0.8, 10.75], [3.32, 4.38, 11.49], [0.12, 2.71, 11.7], [4.64, 6.12, 12.14], [1.4, 0.98, 12.35], [1.9, 4.35, 13.25], [2.22, 0.9, 13.9], [3.37, 2.28, 13.93], [3.01, 6.32, 14.16], [0.69, 4.08, 14.98], [1.04, 1.19, 15.21], [4.55, 2.56, 15.24], [4.23, 6.05, 15.89], [3.72, 2.49, 16.79], [2.24, 4.2, 16.94], [2.41, 0.74, 17.45], [0.93, 5.96, 17.6], [0.42, 2.58, 18.5], [0.11, 6.03, 19.14], [3.61, 4.65, 19.18], [3.96, 0.61, 19.4], [1.64, 2.85, 20.23], [1.29, 5.74, 20.45], [2.43, 4.37, 20.48], [2.75, 0.88, 21.13], [3.25, 4.44, 22.03], [0.09, 2.73, 22.18], [4.56, 6.19, 22.69], [1.4, 0.98, 22.84], [1.9, 4.35, 23.74], [2.22, 0.9, 24.39], [3.37, 2.28, 24.42], [3.01, 6.32, 24.64], [0.69, 4.08, 25.47], [1.04, 1.19, 25.7], [4.55, 2.56, 25.73], [4.23, 6.05, 26.37], [3.74, 2.48, 27.28], [2.22, 4.21, 27.37], [2.42, 0.74, 27.91], [0.91, 6.01, 28.13], [0.42, 2.53, 28.99], [0.09, 6.07, 29.67], [3.61, 4.66, 29.58], [3.87, 0.58, 30.03], [1.55, 2.86, 30.79], [1.24, 5.68, 30.99], [2.45, 4.35, 30.86], [2.93, 0.89, 31.97], [3.18, 4.28, 32.43], [0.62, 6.87, 33.53], [0.61, 2.93, 56.93], [2.94, 5.1, 55.68], [2.94, 1.45, 55.5], [0.61, 4.68, 55.58], [0.62, 6.66, 53.94], [0.61, 3.21, 53.73], [2.94, 1.38, 52.09], [2.94, 4.92, 52.08], [0.61, 1.4, 52.06], [0.61, 3.14, 50.36], [0.61, 6.6, 50.36], [2.94, 4.87, 48.62], [2.94, 1.41, 48.62], [0.61, 4.87, 48.62], [0.61, 6.6, 46.88], [0.61, 3.14, 46.88], [2.94, 1.41, 45.13], [2.94, 4.87, 45.13], [0.61, 1.41, 45.13], [0.61, 3.14, 43.39], [0.61, 6.6, 43.39], [2.94, 4.87, 41.65], [2.94, 1.41, 41.65], [0.61, 4.87, 41.65], [0.61, 6.6, 39.9], [0.61, 3.14, 39.9], [2.94, 1.41, 38.18], [2.94, 4.86, 38.23], [0.61, 1.4, 38.17], [0.62, 3.18, 36.39], [0.62, 6.54, 36.48], [2.95, 5.04, 34.49], [2.93, 1.42, 34.71], [0.63, 4.83, 34.79], [0.53, 3.31, 32.87]], "relaxed_positions_A": [[2.29, 1.2, 7.71], [1.12, 6.43, 7.07], [4.61, 2.59, 8.47], [0.32, 6.1, 8.52], [3.81, 4.72, 8.57], [4.15, 0.56, 9.18], [2.0, 2.81, 9.47], [1.41, 5.65, 9.91], [2.62, 4.37, 9.87], [2.79, 0.8, 10.75], [3.32, 4.38, 11.49], [0.12, 2.71, 11.7], [4.64, 6.12, 12.14], [1.4, 0.98, 12.35], [1.9, 4.35, 13.25], [2.22, 0.9, 13.9], [3.37, 2.28, 13.93], [3.01, 6.32, 14.16], [0.69, 4.08, 14.98], [1.04, 1.19, 15.21], [4.55, 2.56, 15.24], [4.23, 6.05, 15.89], [3.72, 2.49, 16.79], [2.24, 4.2, 16.94], [2.41, 0.74, 17.45], [0.93, 5.96, 17.6], [0.42, 2.58, 18.5], [0.11, 6.03, 19.14], [3.61, 4.65, 19.18], [3.96, 0.61, 19.4], [1.64, 2.85, 20.23], [1.29, 5.74, 20.45], [2.43, 4.37, 20.48], [2.75, 0.88, 21.13], [3.25, 4.44, 22.03], [0.09, 2.73, 22.18], [4.56, 6.19, 22.69], [1.4, 0.98, 22.84], [1.9, 4.35, 23.74], [2.22, 0.9, 24.39], [3.37, 2.28, 24.42], [3.01, 6.32, 24.64], [0.69, 4.08, 25.47], [1.04, 1.19, 25.7], [4.55, 2.56, 25.73], [4.23, 6.05, 26.37], [3.73, 2.49, 27.27], [2.2, 4.21, 27.38], [2.42, 0.75, 27.93], [0.91, 6.01, 28.11], [0.41, 2.53, 29.0], [0.08, 6.06, 29.65], [3.59, 4.66, 29.55], [3.85, 0.57, 29.98], [1.56, 2.86, 30.76], [1.23, 5.68, 30.96], [2.44, 4.36, 30.85], [2.97, 0.89, 31.97], [3.18, 4.31, 32.4], [0.62, 6.85, 33.5], [0.62, 2.92, 56.92], [2.95, 5.08, 55.68], [2.95, 1.43, 55.49], [0.62, 4.66, 55.58], [0.62, 6.65, 53.93], [0.62, 3.19, 53.72], [2.95, 1.37, 52.08], [2.95, 4.91, 52.08], [0.62, 1.39, 52.05], [0.62, 3.13, 50.36], [0.62, 6.59, 50.36], [2.95, 4.86, 48.61], [2.95, 1.39, 48.61], [0.62, 4.86, 48.61], [0.62, 6.59, 46.87], [0.62, 3.13, 46.87], [2.95, 1.39, 45.13], [2.95, 4.86, 45.13], [0.62, 1.39, 45.13], [0.62, 3.13, 43.38], [0.62, 6.59, 43.38], [2.95, 4.86, 41.64], [2.95, 1.39, 41.64], [0.62, 4.86, 41.64], [0.62, 6.59, 39.89], [0.62, 3.13, 39.89], [2.95, 1.4, 38.18], [2.95, 4.85, 38.18], [0.62, 1.39, 38.14], [0.62, 3.18, 36.38], [0.62, 6.55, 36.46], [2.95, 5.03, 34.5], [2.93, 1.43, 34.69], [0.63, 4.82, 34.76], [0.54, 3.33, 32.88]], "largest_force_eV_per_A": 0.01}, "notes_on_the_results": {"warnings": ["Ca₃BiN's bare levels, and so the dipole, are those of its partly filled plane, and may be far from a real surface's. So may the line-up, where the crystals hardly bond.", "The joined cell has rearranged, moving an atom of Ag in Ag₂GeO₃ by 3.0 Å, and another search could end elsewhere.", "The crystals have begun to react or mix, and the values include that. These atoms have lost at least half of their shortest bonds to their own crystal, and are bonded to the other: 1 Ag of Ag₂GeO₃ (from O to N).", "The comparison with measurements had no search of the whole zone, and took every spin–orbit shift from r²SCAN, so it doesn't test how the edges of Ca₃BiN are found here."], "why_null": "Values of valence_offset_eV, conduction_offset_eV, interface_dipole_eV and alignment that aren't known to be sound are left out."}, "run_times": ["structure search with the learned potential PET-MAD and D3 (95 atoms): 175 s on 16 vCPUs (Intel Xeon).", "r²SCAN+rVV10 potentials and edges of a bulk crystal in our DFT code, 2 runs (5 to 24 atoms): 5 to 10 s each on 16 vCPUs (AMD EPYC).", "HSE06 band edges of a bulk crystal in our DFT code (24 atoms): 21 s on 60 vCPUs (AMD EPYC).", "HSE06 band edges of a bulk crystal in our DFT code (5 atoms): 7 s on 16 vCPUs (AMD EPYC).", "r²SCAN+rVV10 relaxation of a slab in our DFT code, 3 runs (35 to 95 atoms): 38 to 301 s each on 16 vCPUs (AMD EPYC).", "r²SCAN+rVV10 single point of a slab in our DFT code, 3 runs (35 to 95 atoms): 51 to 261 s each on 16 vCPUs (AMD EPYC).", "HSE06 band edges of Ag₂GeO₃, at listed points and over the zone, in our DFT code (24 atoms): 31 s on 16 vCPUs (AMD EPYC).", "HSE06 band edges of Ca₃BiN, at listed points and over the zone, in our DFT code (5 atoms): 8 s on 16 vCPUs (AMD EPYC).", "HSE06 band edges of Ca₃BiN over the zone, without and with spin–orbit coupling, each started from r²SCAN, in our DFT code (5 atoms): 58 s on 16 vCPUs (Intel Xeon)."]}